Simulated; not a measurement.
{"formula": "Fr5IrO6", "space_group": "C2/m", "property": "orbital make-up of the electronic states", "method": {"name": "r²SCAN, with Löwdin's projections of the states", "program": "our DFT code", "known_error": "In our tests on 61 crystals, our DFT code and VASP agreed within 0.05 eV on a centre and 1 point on a share nine times in ten, but another choice of orbitals often changes a share by 10 to 60% of itself, and typically moves a centre by 0.1 eV, or by 0.3 for an early metal's d and 0.7 for a metal's p."}, "notes": ["Our DFT code projects the states on free atoms' orbitals, made orthogonal by Löwdin's method, and our own script averages over energy, so counts and shares are approximate.", "A shell's centre is the mean energy of the middle 80% of its filled states, over all its element's atoms, and its marks are the means around their 10% and 90% points. Its count includes its share of the bonds, so a formally empty shell has one too.", "What a shell has below the lowest energy that is counted, as in the 2s bands of N, O and F, is left out, so its count can be short.", "Energies are from the Fermi level, and states are counted down to −12 eV. A shell may have gaps between its marks, so its centre is a mean and needn't be a level. Weight in a distant band can pull a mark far out, and the centre too.", "Densities of states are of both spins, and are converged to about 5%, except beside narrow peaks and in dips. Those at the Fermi level are averaged over about 0.1 eV, so beside a steep edge they take in its tail.", "The empty d shell of Fr isn't projected on, though those of Ca, Sr and Ba are. So the other atoms' figures take in part of that weight, and can read up to about a fifth higher than they would beside one of those three.", "The rest of the states lies in shells that aren't named, such as most elements' outer s, or in no orbital, as between the atoms. Most metals' empty p shells aren't projected on, so their neighbours' counts and shares take in part of that weight.", "These states are calculated without spin–orbit coupling, which would split Ir 5d.", "The remaining notes are on the crystal's structure and ground state.", "Nearly all the compounds of Fr from which the hull is built are copies of like elements' compounds, so a missing competing phase is likelier than usual.", "Without a U, r²SCAN can turn an insulating oxide or halide with moments into a metal.", "The magnetic orders were compared without spin–orbit coupling, which is strong on Ir, and can change which is lowest.", "r²SCAN can give a metal moments that are too large, or that the real one lacks, and can choose the wrong order."], "caution": "The crystal's structure or ground state is in some doubt; see the notes after the results.", "values": {"filled_shells": {"Ir 5d": {"electrons_per_atom": 5.9, "centre_eV": -5.4, "lower_mark_eV": -6.7, "upper_mark_eV": -1.9}, "O 2p": {"electrons_per_atom": 5.0, "centre_eV": -2.48, "lower_mark_eV": -6.0, "upper_mark_eV": -1.0}}, "states_at_the_fermi_level_per_eV_per_atom": 0.44, "mean_states_per_eV_per_atom_in_ranges_from_the_fermi_level": {"−1.5 to 0 eV": 0.64, "−0.3 to 0 eV": 0.51, "0 to 0.3 eV": 0.24, "0 to 1.5 eV": 0.22}, "shares_at_the_fermi_level_percent": {"O 2p": 61, "Ir 5d": 32, "the rest": 7}, "states_at_the_fermi_level_per_eV_per_atom_of_its_element": {"Ir 5d": 1.71, "O 2p": 0.53}}, "structure": {"cell": {"a": 7.112, "b": 12.357, "c": 6.851, "beta": 110.61}, "sites": [["Fr", "2a", 0, 0, 0], ["Fr", "4g", 0, 0.3394, 0], ["Fr", "4h", 0, 0.1686, 0.5], ["Ir", "2d", 0, 0.5, 0.5], ["O", "4i", 0.3371, 0, 0.6789], ["O", "8j", 0.1693, 0.3909, 0.6725]], "relaxed_in": "r²SCAN", "starting_structure": "a guess, made by putting other elements into another crystal's structure, with its cell estimated from like compounds, by learned potentials and a fit to DFT's volumes"}, "ground_state": {"method": "r²SCAN", "program": "our DFT code", "energy_above_hull_meV_per_atom": 14, "magnetic_order": "ferromagnetic", "kind_of_order_is_decided_in_this_method": false}, "notes_on_the_results": {"notes": ["Within 1.5 eV of the Fermi level the density of states, per eV and atom and averaged over about 0.1 eV, is highest (1.94) at −1.35 eV. It stays above half of that from −1.88 to −1.18 eV, which reaches beyond those 1.5 eV. Unaveraged, it is under 0.002, as in a gap or a very light band, from about +1.13 to +1.68 eV.", "The remaining notes are on the crystal's structure and ground state.", "The magnetic order is undecided, since the lowest states are too close to rank with confidence."]}, "run_times": {"this_property": ["Our DFT code, r²SCAN single point with density of states (12 atoms, 6×6×6 k-mesh, 1,210-point k-mesh for the density of states, spin-polarised): 75 s on 16 vCPUs (AMD EPYC)."]}}